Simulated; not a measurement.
{"property": "nucleation of a metal on a surface: a small cluster, flat against heaped", "metal": "W", "atoms": 4, "substrate": "bare α-Al₂O₃(0001)", "series": ["W clusters on bare α-Al₂O₃(0001), by the number of atoms", "Clusters of 4 atoms on bare α-Al₂O₃(0001), by the metal", "Clusters of 4 W atoms, by the substrate"], "slab": "The slab was cut from the bulk crystal, with 4 Al–O₃–Al layers, of which the lowest is held. Its back is bare and relaxed. Its cell has 140 atoms.", "method": "Plane-wave PAW DFT, with a dipole correction, a 2×2 k-mesh and 0.03 eV of Gaussian smearing, from which the energies are extrapolated to none. r²SCAN+rVV10 (cutoff 570 eV) chose the structures. PBEsol (510 eV) and rev-vdW-DF2 (510 eV) relaxed those again wherever they give a value, with no wider search. All are on r²SCAN+rVV10's lattice. HSE06+D3(BJ) (510 eV) gives single points on r²SCAN+rVV10's structures. In the DFT code each final energy had a search for lower electronic states with collinear spins, which doesn't try every magnetic order. There is no spin–orbit, zero-point or thermal term, and no vibrations were calculated. The free atom is in each method's lowest state, which needn't be the real atom's.", "search": "The learned potentials PET-MAD-S v1.6.0 and PET-OMat-S v1.0.0 (with D3) and a third one relaxed 450 random, grown and altered starts, and any that split or came within 4.3 Å of its periodic image was dropped. r²SCAN+rVV10 at 450 eV on a 1×1 k-mesh shifted off Γ began to relax 19 of their low structures, and went on with 8, of which 3 had the full settings. A potential also chose some of the relaxations' steps, but every structure here ends on DFT's own forces (at most 0.06 eV/Å, or 0.08 in the other relaxed methods).", "definitions": "A cluster is heaped if an atom sits on top of others, or stands over 1.2 Å above one and clearly further from the slab, so an upright one counts. Any other is called flat, and can be tilted, puckered or even three-dimensional. Either may be a saddle. One under which a bond of the slab has parted counts apart, as reacted. Reactions, alloying and defects weren't searched for. But for their difference, the energies are of the lower of flat and heaped, and a positive binding is a gain.", "known_errors": "This method missed our own marks against measurements. In r²SCAN+rVV10, dimers' binding on metals had a median error of 47% (0.09 eV; always guessing the measured median gives 34%), too strong in 6 of 14, with the right sign in 10 of 11 changes over 0.1 eV. Lone atoms' binding, nearly all on metals, had a median error of 26% (0.53 eV; always guessing the measured median gives 15%), too strong in 21 of 26, with the right sign in 48 of 62 changes over 0.1 eV. Whether the flat cluster of six is the lower gave the observed wetting in 50 of 59 pairs, and wrongly said 'wets' in 9 and 'does not wet' in 0, while guessing that metals alone are wetted gets 50. No nitride, silica or passivated face was among these. A search of twice the effort from another seed, on 25 random pairs of this sort, ended over 0.1 eV lower for 8 of 129 structures and as much higher for 1 (by at most 1.2 eV, or 11% of that one's binding against free atoms). It found 6 forms that the first hadn't, and missed 3. With a denser mesh (and a metal one layer thicker) or a wider sheet, the binding per atom of 12 clusters of four against free atoms moved by at most 0.09 eV (2%). Heaped less flat moved by at most 0.11 eV (10% of its mean size), but for one case whose new search missed the lowest heap, by 2.0 eV.", "doubts": ["Some of these results are doubtful; see the notes after them."], "note": "Its flat form's atoms differ in height by 1.6 Å, so that form isn't a level layer.", "energies_eV": {"heaped less flat, for the whole cluster (positive if flat is lower)": {"r²SCAN+rVV10": -0.37, "PBEsol": -0.55, "rev-vdW-DF2": -0.52, "HSE06+D3(BJ)": -0.27}, "binding per atom, against lone adatoms": {"r²SCAN+rVV10": 2.74, "PBEsol": 3.31, "rev-vdW-DF2": 3.12, "HSE06+D3(BJ)": 2.62}, "binding of the last atom, against a lone adatom": {"r²SCAN+rVV10": 4.05, "PBEsol": 4.64, "rev-vdW-DF2": 4.47}, "energy per atom over the bulk metal": {"r²SCAN+rVV10": 3.36, "PBEsol": 3.29, "rev-vdW-DF2": 3.09}, "binding per atom, against free atoms": {"r²SCAN+rVV10": 4.99, "PBEsol": 5.86, "rev-vdW-DF2": 5.64, "HSE06+D3(BJ)": 4.82}, "binding against two clusters, of 2 and 2 atoms": {"r²SCAN+rVV10": 5.14, "PBEsol": 5.86, "rev-vdW-DF2": 5.55, "HSE06+D3(BJ)": 4.66}}, "agreement_on_the_sign": {"heaped less flat, for the whole cluster (positive if flat is lower)": "all 4 methods agree", "binding per atom, against lone adatoms": "all 4 methods agree"}, "structures_in_r²SCAN+rVV10": {"surface_cell_ang": [[12.58, 0.0], [-6.29, 10.89]], "flat": {"shape": "three-dimensional", "raised_atoms": 0, "distances_between_neighbours_ang": [2.35, 2.37, 2.38, 2.51, 2.55, 2.63], "each_atom's_nearest_in_the_slab_ang": ["O 2.23, O 2.28, O 2.31", "Al 2.79", "Al 2.76", "O 2.23, O 2.30, O 2.45"], "heights_over_the_clean_slab's_highest_atom_but_H_ang": [1.5, 3.09, 3.13, 1.61], "largest_move_of_a_slab_atom_but_H_ang": 0.58, "bader_charge_e": 0.36, "atoms'_Hirshfeld_moments_muB": [0.1, 0.1, 0.1, 0.0], "moment_of_the_cell_muB": 0.0, "highest_filled_and_lowest_empty_level_on_the_mesh_from_the_vacuum_eV": [-3.58, -2.96], "binding_within_the_cluster_lifted_off_and_frozen_eV": 13.04, "binding_of_that_frozen_cluster_to_the_slab_eV": 6.54, "distance_to_its_periodic_image_ang": 10.1, "atoms_from_its_middle_ang": ["W -1.22 -0.34 -0.83", "W 0.25 -1.27 0.75", "W -0.27 1.31 0.80", "W 1.25 0.30 -0.72"], "nearest_slab_atoms_ang": ["O -2.42 -1.30 -2.45", "O 1.04 1.66 -2.49", "O 0.14 -0.81 -2.60", "O 2.69 -0.26 -2.43", "O -1.64 1.19 -2.52", "Al -1.35 -0.29 -3.56", "Al -0.48 2.33 -1.76", "Al 0.45 -2.43 -1.78", "Al -4.00 -0.78 -1.85", "Al 1.31 0.21 -3.78"]}, "heaped": {"shape": "three-dimensional", "raised_atoms": 1, "distances_between_neighbours_ang": [2.42, 2.42, 2.42, 2.44, 2.45, 2.45], "each_atom's_nearest_in_the_slab_ang": ["O 4.32", "O 2.17", "O 2.17", "O 2.17"], "heights_over_the_clean_slab's_highest_atom_but_H_ang": [3.79, 1.83, 1.82, 1.83], "largest_move_of_a_slab_atom_but_H_ang": 0.48, "bader_charge_e": 0.6, "atoms'_Hirshfeld_moments_muB": [0.0, 0.0, 0.0, 0.0], "moment_of_the_cell_muB": 0.0, "highest_filled_and_lowest_empty_level_on_the_mesh_from_the_vacuum_eV": [-4.28, -3.0], "binding_within_the_cluster_lifted_off_and_frozen_eV": 13.13, "binding_of_that_frozen_cluster_to_the_slab_eV": 6.83, "distance_to_its_periodic_image_ang": 10.3, "atoms_from_its_middle_ang": ["W 0.00 0.00 1.48", "W 1.39 0.24 -0.49", "W -0.90 1.09 -0.50", "W -0.49 -1.33 -0.49"], "nearest_slab_atoms_ang": ["O -0.37 1.54 -2.55", "O -1.15 -1.10 -2.55", "O 1.53 -0.45 -2.54", "Al -2.75 -0.52 -1.85", "Al 0.93 2.64 -1.85", "Al 1.83 -2.12 -1.85", "O -2.90 1.11 -2.46", "O 0.50 -3.07 -2.46", "O 2.42 1.96 -2.47", "O -2.00 3.52 -2.43", "Al 0.01 0.00 -3.48", "O -2.04 -3.51 -2.43", "O 4.06 -0.02 -2.43"]}}, "states_in_HSE06+D3(BJ)": {"flat": {"moment_of_the_cell_muB": 0.0, "highest_filled_and_lowest_empty_level_on_the_mesh_from_the_vacuum_eV": [-3.67, -2.7]}, "heaped": {"moment_of_the_cell_muB": 0.0, "highest_filled_and_lowest_empty_level_on_the_mesh_from_the_vacuum_eV": [-4.46, -2.7]}, "clean slab": {"band_edges_from_the_vacuum_on_a_3x3_mesh_through_Gamma_eV": [-7.36, -1.19]}, "D3's_part_of_heaped_less_flat_which_can_jump_with_coordination_eV": 0.05}, "lone_adatom": {"binding_against_the_free_atom_eV": {"r²SCAN+rVV10": 2.24, "PBEsol": 2.54, "rev-vdW-DF2": 2.53, "HSE06+D3(BJ)": 2.2}, "in_r²SCAN+rVV10": {"each_atom's_nearest_in_the_slab_ang": ["O 2.05, O 2.11, O 2.23"], "heights_over_the_clean_slab's_highest_atom_but_H_ang": [1.35], "largest_move_of_a_slab_atom_but_H_ang": 0.59, "bader_charge_e": 0.43, "atoms'_Hirshfeld_moments_muB": [2.3], "moment_of_the_cell_muB": 2.0, "highest_filled_and_lowest_empty_level_on_the_mesh_from_the_vacuum_eV": [-4.52, -3.41]}}, "free_atom's_unpaired_electrons": {"r²SCAN+rVV10": 6.0, "PBEsol": 6.0, "rev-vdW-DF2": 6.0, "HSE06+D3(BJ)": 6.0}, "bulk_metal_cohesive_energy_eV": {"r²SCAN+rVV10": 8.35, "PBEsol": 9.14, "rev-vdW-DF2": 8.73}, "clean_slab_in_r²SCAN+rVV10": {"band_edges_from_the_vacuum_on_a_3x3_mesh_through_Gamma_eV": [-6.64, -1.28]}, "other_runs": "Those of the lone adatom, the clean slab and the other references are in this pair's record of two atoms, and each smaller cluster's in its own.", "notes_on_the_results": {"doubts": ["The program questioned the state or energy of the heaped cluster in HSE06+D3(BJ) (dispersion_reference_change)."]}, "run_times": ["relaxations with a learned potential, and not DFT, 5 runs (144 atoms): 4 to 21 s each on one shared H100.", "search for a cluster's structures on the learned potential PET-MAD-S v1.6.0 (144 atoms): 786 s on 8 vCPUs (AMD EPYC).", "search for a cluster's structures on the learned potential PET-OMat-S v1.0.0 (144 atoms): 937 s on 8 vCPUs (AMD EPYC).", "r²SCAN+rVV10 points of a first look at a cluster, in the DFT code, 9 runs (144 atoms): 155 to 314 s each on 8 vCPUs (AMD EPYC).", "r²SCAN+rVV10 points of a first look at a cluster (first steps chosen on PET-MAD-S v1.6.0, corrected to them), in the DFT code, 3 runs (144 atoms): 242 to 374 s each on 8 vCPUs (AMD EPYC, Intel Xeon).", "r²SCAN+rVV10 points of a first look at a cluster (first steps chosen on PET-OMat-S v1.0.0, corrected to them), in the DFT code, 7 runs (144 atoms): 258 to 332 s each on 8 vCPUs (AMD EPYC).", "r²SCAN+rVV10 points that relax a cluster, in the DFT code, 5 runs (144 atoms): 66 to 263 s each on 8 vCPUs (AMD EPYC).", "r²SCAN+rVV10 points that relax a cluster (first steps chosen on PET-MAD-S v1.6.0, corrected to them), in the DFT code, 2 runs (144 atoms): 658 to 695 s each on 8 vCPUs (AMD EPYC).", "r²SCAN+rVV10 points that relax a cluster (first steps chosen on PET-OMat-S v1.0.0, corrected to them), in the DFT code (144 atoms): 680 s on 8 vCPUs (AMD EPYC).", "r²SCAN+rVV10 points that relax a cluster, with the search for lower states, in the DFT code, 3 runs (144 atoms): 439 to 911 s each on 16 vCPUs (AMD EPYC).", "PBEsol points that relax a cluster, with the search for lower states, in the DFT code, 2 runs (144 atoms): 278 to 533 s each on 16 vCPUs (AMD EPYC).", "rev-vdW-DF2 points that relax a cluster, with the search for lower states, in the DFT code, 2 runs (144 atoms): 288 to 461 s each on 16 vCPUs (AMD EPYC).", "HSE06+D3(BJ) single point of a cluster on its slab, with the search for lower states, in the DFT code, 2 runs (144 atoms): 65 to 104 s each on one H100.", "r²SCAN+rVV10 single points of a cluster lifted off its slab, with the search for lower states, in the DFT code, 2 runs (4 atoms): 294 to 295 s each on 8 vCPUs (AMD EPYC)."]}